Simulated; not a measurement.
{"material": "amorphous Si₆₉Al₁₈Sc₁₃ oxynitride with 34% N", "family": "silicate, aluminate and oxynitride glasses", "design": {"Al": 18, "Mg": 0, "Sr": 0, "La": 0, "Y": 0, "Sc": 13, "Ta": 0, "Ti": 0, "nitrogen": 34}, "nominal_atomic_percent": {"Si": 26.78, "Al": 6.99, "Sc": 5.04, "O": 40.39, "N": 20.81}, "method": "One small cell of this glass, which a learned potential quenched from the melt. r²SCAN in the DFT code relaxed the atoms without spin, in a cell whose volume the potential had set, and HSE06 was run on the result. A gap lies between a cell's highest filled and lowest empty levels at Γ, so tail and defect states count. The formation energy is from the elements' crystals and O₂ and N₂ molecules, with no correction. The quench is many orders of magnitude faster than any real melt's, and the glass has no hydrogen or pores, so a deposited film may be denser or lighter. This composition may crystallise, unmix or lose nitrogen when it is really melted.", "check_against_measurements": "None of these values has been checked against measurements.", "atoms_in_the_cell": {"Al": 6, "N": 16, "O": 33, "Sc": 4, "Si": 21}, "shows_crystalline_order": false, "formation_energy_ev_per_atom": -2.341, "r2scan_gap_ev": 2.87, "hse06_gap_ev": 4.058, "relaxation": {"converged": true, "steps": 5, "energy_change_ev": -0.12, "largest_force_left_ev_per_angstrom": 0.05}, "structure_from_the_learned_potential": {"cubic_cell_side_angstrom": 9.967, "positions_angstrom": {"Al": [[5.994, 1.865, 9.013], [5.905, 4.603, 9.072], [2.454, 7.363, 2.438], [1.393, 9.821, 0.984], [0.308, 3.72, 6.172], [0.246, 2.434, 2.994]], "N": [[9.398, 5.222, 6.604], [5.563, 5.818, 3.224], [5.625, 1.543, 4.995], [0.297, 0.966, 9.94], [8.201, 7.625, 7.0], [4.516, 3.13, 2.846], [7.053, 7.401, 2.117], [8.922, 2.723, 1.69], [3.184, 9.962, 0.521], [4.181, 7.721, 1.93], [2.731, 9.647, 7.419], [0.353, 6.654, 8.785], [8.026, 8.219, 9.592], [0.197, 2.088, 7.016], [0.825, 9.802, 5.412], [7.049, 8.572, 4.453]], "O": [[1.798, 4.599, 7.051], [7.487, 4.323, 9.858], [4.815, 0.695, 8.416], [0.155, 9.133, 7.866], [9.899, 3.542, 9.247], [2.309, 5.461, 0.494], [7.5, 6.042, 4.955], [3.223, 4.704, 4.443], [2.291, 2.727, 8.815], [5.6, 4.204, 5.277], [2.345, 8.599, 3.622], [5.123, 3.091, 9.941], [8.095, 0.291, 6.119], [5.55, 6.038, 0.205], [1.469, 7.267, 6.478], [3.118, 1.023, 4.412], [1.782, 3.386, 2.341], [5.002, 0.408, 2.675], [7.522, 1.367, 9.625], [0.72, 3.701, 4.436], [6.653, 5.674, 7.639], [9.153, 1.64, 4.363], [6.293, 2.788, 7.488], [1.095, 0.708, 2.684], [4.266, 8.035, 8.849], [3.823, 2.699, 6.607], [9.664, 5.402, 1.098], [5.873, 8.866, 6.835], [4.159, 4.685, 8.324], [5.914, 9.254, 0.633], [8.205, 0.048, 1.803], [1.568, 6.012, 3.082], [1.193, 7.857, 1.139]], "Sc": [[6.14, 7.57, 8.582], [4.397, 0.302, 6.394], [3.331, 3.678, 0.795], [7.321, 0.585, 3.898]], "Si": [[0.794, 6.008, 7.273], [0.904, 6.289, 0.408], [3.645, 9.52, 8.864], [6.832, 6.982, 3.794], [5.451, 2.868, 6.13], [1.879, 4.528, 3.55], [8.718, 1.311, 0.714], [1.816, 0.04, 4.041], [7.887, 5.977, 6.55], [4.493, 1.651, 3.64], [8.914, 4.041, 0.522], [5.492, 6.65, 1.716], [1.376, 8.893, 6.8], [4.766, 4.469, 3.88], [7.419, 8.693, 1.082], [7.324, 8.786, 6.105], [9.166, 7.942, 8.44], [3.086, 3.704, 7.7], [4.489, 9.318, 1.473], [0.639, 2.168, 8.729], [9.585, 0.966, 5.855]]}}, "structure_relaxed_by_dft": {"cubic_cell_side_angstrom": 9.967, "positions_angstrom": {"Al": [[5.999, 1.872, 9.019], [5.908, 4.608, 9.068], [2.462, 7.347, 2.445], [1.396, 9.82, 0.983], [0.296, 3.716, 6.169], [0.253, 2.456, 2.986]], "N": [[9.38, 5.203, 6.624], [5.567, 5.818, 3.216], [5.608, 1.534, 5.003], [0.297, 0.96, 9.942], [8.195, 7.616, 7.024], [4.555, 3.115, 2.836], [7.04, 7.423, 2.13], [8.924, 2.736, 1.684], [3.189, 9.963, 0.538], [4.174, 7.69, 1.886], [2.738, 9.608, 7.432], [0.374, 6.674, 8.778], [8.037, 8.237, 9.605], [0.186, 2.089, 7.02], [0.836, 9.794, 5.409], [7.024, 8.572, 4.481]], "O": [[1.785, 4.594, 7.036], [7.485, 4.297, 9.831], [4.797, 0.696, 8.426], [0.146, 9.146, 7.852], [9.89, 3.537, 9.256], [2.297, 5.432, 0.489], [7.504, 6.052, 4.961], [3.236, 4.704, 4.401], [2.288, 2.728, 8.799], [5.604, 4.206, 5.27], [2.394, 8.616, 3.603], [5.107, 3.094, 9.925], [8.105, 0.291, 6.115], [5.579, 6.032, 0.206], [1.443, 7.262, 6.449], [3.107, 1.032, 4.404], [1.789, 3.394, 2.332], [4.997, 0.37, 2.705], [7.534, 1.371, 9.615], [0.726, 3.708, 4.434], [6.644, 5.668, 7.628], [9.162, 1.654, 4.383], [6.294, 2.784, 7.482], [1.08, 0.707, 2.693], [4.282, 8.045, 8.874], [3.82, 2.708, 6.601], [9.641, 5.423, 1.079], [5.899, 8.905, 6.876], [4.144, 4.696, 8.32], [5.916, 9.262, 0.631], [8.198, 0.063, 1.828], [1.555, 6.011, 3.072], [1.218, 7.848, 1.133]], "Sc": [[6.126, 7.569, 8.597], [4.398, 0.302, 6.426], [3.32, 3.664, 0.77], [7.301, 0.565, 3.917]], "Si": [[0.782, 6.005, 7.265], [0.905, 6.28, 0.405], [3.646, 9.512, 8.881], [6.829, 6.979, 3.79], [5.449, 2.871, 6.12], [1.876, 4.532, 3.54], [8.707, 1.322, 0.728], [1.822, 0.038, 4.033], [7.877, 5.979, 6.553], [4.496, 1.647, 3.635], [8.901, 4.059, 0.516], [5.509, 6.649, 1.705], [1.374, 8.881, 6.798], [4.786, 4.462, 3.865], [7.421, 8.709, 1.092], [7.338, 8.785, 6.13], [9.166, 7.951, 8.449], [3.088, 3.718, 7.691], [4.491, 9.291, 1.484], [0.633, 2.179, 8.735], [9.602, 0.963, 5.859]]}}, "run_times": ["a learned potential's quench at 7 K/ps in LAMMPS, 4 melts to a run, 4 runs (397 to 402 atoms): 3,249 to 3,276 s each on 4 vCPUs (Intel Xeon).", "a learned potential's quench of 6 small cells in LAMMPS (80 atoms): 176 s on 4 vCPUs (AMD EPYC).", "r²SCAN relaxation, 6 runs (77 to 80 atoms): 17 to 61 s each on 16 vCPUs (AMD EPYC, Intel Xeon).", "r²SCAN single point, 6 runs (77 to 80 atoms): 6 to 10 s each on 16 vCPUs (AMD EPYC, Intel Xeon).", "HSE06 single point, 6 runs (77 to 80 atoms): 11 to 26 s each on 16 vCPUs (AMD EPYC, Intel Xeon)."]}